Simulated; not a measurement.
{"material": "amorphous As₃₄Se₆₆", "family": "chalcogenide glasses", "design": {"Ge": 0, "As": 34, "Sb": 0, "Si": 0, "Ga": 0, "chalcogens": {"Se": 100}}, "nominal_atomic_percent": {"As": 34, "Se": 66.0}, "method": "One small cell of this glass, which a learned potential quenched from the melt. r²SCAN-D3 in the DFT code relaxed the atoms without spin, in a cell whose volume the potential had set, and HSE06 was run on the result. A gap lies between a cell's highest filled and lowest empty levels at Γ. The gap without tail states leaves about four orbitals per hundred atoms out of each band. The formation energy is from the elements' crystals, with no correction. The quench is many orders of magnitude faster than any real melt's, and the glass has no hydrogen or pores, so a deposited film may be denser or lighter. This composition may crystallise or unmix when it is really melted. In tests r²SCAN-D3 lowered the potential's resting cells by 20 to 75 meV/atom, so the potential's structures are approximate.", "check_against_measurements": "None of these values has been checked against measurements.", "atoms_in_the_cell": {"As": 28, "Se": 54}, "shows_crystalline_order": false, "formation_energy_ev_per_atom": -0.01, "r2scan_gap_ev": 0.938, "r2scan_gap_without_tail_states_ev": 1.704, "hse06_gap_ev": 1.346, "hse06_gap_without_tail_states_ev": 2.22, "relaxation": {"converged": true, "steps": 38, "energy_change_ev": -2.951, "largest_force_left_ev_per_angstrom": 0.051}, "structure_from_the_learned_potential": {"cubic_cell_side_angstrom": 13.555, "positions_angstrom": {"As": [[6.976, 12.074, 5.917], [13.086, 1.632, 9.071], [9.184, 5.693, 11.616], [9.752, 1.162, 7.907], [7.973, 2.453, 11.592], [7.177, 11.438, 12.2], [1.517, 13.096, 5.414], [11.859, 1.07, 4.857], [10.912, 6.28, 5.81], [6.447, 1.798, 4.395], [4.734, 9.896, 10.713], [7.261, 8.775, 7.374], [11.267, 13.015, 10.899], [2.629, 2.458, 7.529], [1.466, 10.426, 7.793], [1.619, 11.212, 0.551], [0.256, 13.149, 13.31], [2.771, 6.565, 1.75], [11.52, 10.614, 0.543], [2.342, 1.086, 1.991], [9.552, 11.506, 3.468], [5.573, 0.807, 0.201], [6.933, 7.697, 2.024], [2.887, 4.289, 4.307], [7.166, 5.716, 5.349], [7.471, 4.503, 1.33], [12.543, 7.966, 8.862], [10.218, 9.828, 10.906]], "Se": [[5.392, 6.967, 3.661], [10.98, 4.095, 2.645], [9.325, 3.838, 13.298], [7.8, 0.747, 1.135], [4.398, 9.341, 13.054], [12.717, 12.466, 5.494], [5.749, 2.813, 12.408], [3.736, 12.094, 10.761], [10.13, 8.183, 9.125], [11.747, 8.789, 12.488], [7.388, 12.238, 9.587], [1.669, 4.465, 2.218], [2.566, 8.286, 8.128], [5.849, 10.724, 0.68], [2.822, 12.295, 2.341], [6.071, 6.682, 7.29], [6.367, 6.245, 0.136], [12.589, 5.958, 7.523], [9.534, 0.772, 5.507], [12.855, 9.594, 7.108], [5.358, 13.346, 9.562], [2.3, 6.424, 5.363], [12.297, 4.806, 4.447], [8.072, 4.259, 10.027], [11.487, 2.835, 7.709], [8.509, 8.514, 5.286], [8.158, 9.239, 11.992], [5.516, 10.246, 6.57], [5.797, 3.654, 5.763], [7.139, 11.506, 3.568], [8.779, 6.172, 2.477], [10.005, 10.325, 5.551], [1.95, 0.128, 7.737], [1.21, 3.35, 9.297], [2.306, 10.821, 5.582], [5.19, 0.171, 5.608], [11.099, 12.772, 8.479], [11.578, 0.485, 2.507], [9.915, 9.583, 2.043], [2.141, 1.108, 13.141], [9.244, 4.713, 6.521], [13.457, 10.226, 1.941], [12.424, 2.467, 1.607], [4.696, 1.924, 2.197], [1.118, 5.701, 12.175], [1.7, 7.764, 3.563], [1.194, 7.471, 0.138], [1.281, 2.956, 5.571], [12.563, 4.817, 12.772], [0.037, 12.27, 11.069], [11.438, 5.309, 10.794], [11.757, 1.815, 11.111], [8.922, 12.739, 13.327], [2.734, 8.551, 10.461]]}}, "structure_relaxed_by_dft": {"cubic_cell_side_angstrom": 13.555, "positions_angstrom": {"As": [[7.285, 11.141, 5.94], [13.149, 1.43, 9.344], [9.707, 6.138, 11.494], [9.823, 0.814, 8.24], [7.933, 3.095, 10.927], [7.38, 11.728, 11.968], [1.601, 13.405, 5.535], [11.431, 1.145, 4.944], [10.239, 5.941, 5.808], [6.509, 1.035, 4.636], [4.994, 9.948, 10.637], [7.211, 7.737, 6.74], [11.219, 12.917, 11.162], [2.408, 2.806, 7.716], [0.966, 10.507, 7.892], [1.795, 11.51, 0.623], [0.103, 13.245, 0.058], [2.613, 6.784, 2.171], [11.709, 10.299, 1.032], [2.351, 1.474, 1.933], [10.086, 10.863, 4.18], [5.217, 1.443, 13.116], [7.089, 8.088, 1.24], [2.769, 4.313, 4.599], [6.821, 4.536, 5.35], [7.459, 4.895, 0.801], [12.321, 7.823, 8.707], [10.619, 9.87, 11.31]], "Se": [[5.84, 7.148, 3.146], [10.885, 4.335, 2.402], [9.186, 3.914, 12.883], [7.193, 1.02, 0.855], [4.781, 9.7, 13.103], [12.809, 12.778, 5.472], [5.704, 3.467, 11.777], [4.115, 12.063, 10.003], [9.979, 8.204, 9.605], [11.951, 8.558, 12.852], [7.822, 12.243, 8.973], [1.447, 4.69, 2.651], [2.24, 8.53, 8.482], [5.804, 11.678, 0.321], [3.051, 12.685, 2.278], [5.797, 5.765, 7.137], [6.245, 6.566, 13.12], [11.89, 5.758, 7.604], [9.417, 0.17, 5.938], [12.73, 9.242, 6.809], [6.014, 13.51, 9.744], [3.017, 6.635, 5.403], [11.986, 5.288, 4.265], [8.284, 5.211, 9.775], [11.708, 2.383, 7.674], [7.839, 7.24, 4.441], [8.766, 9.874, 12.793], [5.589, 9.428, 6.423], [5.774, 2.526, 6.296], [7.793, 11.153, 3.538], [9.046, 6.612, 1.441], [9.484, 9.918, 6.304], [2.202, 0.403, 7.811], [1.063, 3.337, 9.645], [2.156, 11.072, 5.878], [5.175, 12.893, 5.255], [11.245, 12.466, 8.785], [10.577, 0.571, 2.718], [10.811, 8.936, 2.796], [1.696, 1.448, 13.19], [9.026, 3.902, 6.171], [0.283, 10.346, 2.151], [11.945, 2.295, 1.885], [4.451, 2.603, 1.544], [1.428, 5.959, 12.409], [1.601, 7.91, 4.01], [1.159, 7.666, 0.47], [0.953, 3.273, 5.842], [13.086, 4.646, 12.695], [13.521, 12.19, 11.472], [11.833, 5.15, 10.756], [11.583, 1.734, 11.216], [8.635, 0.115, 12.771], [2.722, 9.122, 10.695]]}}, "run_times": ["a learned potential's quench at 0.5 K/ps in LAMMPS, 4 melts to a run, 4 runs (400 atoms): 4,982 to 5,496 s each on 4 vCPUs (AMD EPYC).", "a learned potential's quench of 6 small cells in LAMMPS (82 atoms): 190 s on 4 vCPUs (AMD EPYC).", "r²SCAN-D3 relaxation, 6 runs (78 to 82 atoms): 288 to 645 s each on 16 vCPUs (Intel Xeon).", "r²SCAN-D3 single point, 6 runs (78 to 82 atoms): 13 to 24 s each on 16 vCPUs (Intel Xeon).", "HSE06 single point, 6 runs (78 to 82 atoms): 35 to 101 s each on 16 vCPUs (Intel Xeon)."]}